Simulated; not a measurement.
{"material": "amorphous Si₉₅Ti₅ oxynitride with 12% N", "family": "silicate, aluminate and oxynitride glasses", "design": {"Al": 0, "Mg": 0, "Sr": 0, "La": 0, "Y": 0, "Sc": 0, "Ta": 0, "Ti": 5, "nitrogen": 12}, "nominal_atomic_percent": {"Si": 32.91, "Ti": 1.73, "O": 57.52, "N": 7.84}, "method": "One small cell of this glass, which a learned potential quenched from the melt. r²SCAN in the DFT code relaxed the atoms without spin, in a cell whose volume the potential had set, and HSE06 was run on the result. A gap lies between a cell's highest filled and lowest empty levels at Γ, so tail and defect states count. The formation energy is from the elements' crystals and O₂ and N₂ molecules, with no correction. The quench is many orders of magnitude faster than any real melt's, and the glass has no hydrogen or pores, so a deposited film may be denser or lighter. This composition may crystallise, unmix or lose nitrogen when it is really melted.", "check_against_measurements": "None of these values has been checked against measurements.", "atoms_in_the_cell": {"N": 6, "O": 45, "Si": 25, "Ti": 2}, "shows_crystalline_order": false, "formation_energy_ev_per_atom": -2.667, "r2scan_gap_ev": 2.828, "hse06_gap_ev": 3.981, "relaxation": {"converged": true, "steps": 6, "energy_change_ev": -0.11, "largest_force_left_ev_per_angstrom": 0.009}, "structure_from_the_learned_potential": {"cubic_cell_side_angstrom": 10.371, "positions_angstrom": {"N": [[6.46, 8.959, 2.846], [3.247, 4.27, 4.205], [8.308, 8.193, 8.765], [9.474, 3.038, 3.211], [6.097, 9.355, 0.045], [1.452, 2.026, 1.63]], "O": [[1.842, 8.755, 8.138], [7.861, 0.58, 9.072], [8.092, 8.102, 5.759], [1.233, 4.692, 2.427], [5.266, 4.28, 9.782], [6.618, 3.374, 7.67], [4.715, 2.463, 5.616], [4.51, 5.021, 7.474], [6.535, 6.604, 7.108], [5.527, 6.749, 0.561], [8.584, 8.929, 0.939], [6.484, 9.252, 7.547], [2.401, 0.676, 7.258], [3.763, 0.19, 2.278], [4.12, 8.775, 4.135], [9.216, 6.421, 0.338], [9.87, 3.883, 0.691], [9.571, 0.551, 4.262], [2.451, 6.743, 3.928], [2.009, 0.084, 10.226], [0.543, 5.087, 4.823], [0.503, 8.269, 10.237], [4.218, 2.46, 8.241], [10.201, 0.093, 7.723], [5.061, 6.253, 3.951], [2.553, 1.682, 4.165], [0.943, 9.413, 5.62], [4.003, 7.171, 6.15], [5.884, 3.633, 3.757], [10.061, 1.33, 10.038], [8.269, 6.04, 3.788], [8.544, 4.401, 6.17], [1.339, 10.014, 3.046], [2.337, 3.069, 6.498], [9.109, 2.437, 7.754], [5.455, 0.79, 3.959], [9.642, 8.452, 3.635], [3.291, 8.307, 0.112], [8.548, 4.698, 8.894], [7.297, 4.752, 0.897], [1.812, 2.485, 9.163], [7.519, 1.988, 4.664], [7.861, 0.795, 2.154], [4.7, 7.516, 8.637], [4.71, 4.717, 1.843]], "Si": [[9.321, 1.116, 8.624], [5.729, 5.143, 0.67], [4.95, 9.828, 3.235], [0.221, 9.67, 4.165], [5.173, 3.758, 8.271], [3.184, 2.837, 5.125], [5.919, 2.201, 4.536], [4.913, 6.589, 7.347], [2.327, 0.902, 2.735], [2.685, 2.171, 7.824], [8.191, 3.761, 7.618], [4.89, 8.046, 10.172], [1.266, 1.51, 10.368], [4.728, 4.73, 3.451], [7.468, 7.943, 7.241], [0.328, 3.37, 2.02], [7.126, 9.522, 9.036], [7.253, 9.68, 1.518], [8.74, 4.899, 0.127], [1.929, 8.899, 9.774], [8.588, 1.564, 3.466], [9.274, 7.941, 10.19], [1.247, 9.906, 7.138], [1.842, 5.22, 3.852], [3.884, 7.247, 4.541]], "Ti": [[9.187, 4.593, 4.485], [7.979, 7.839, 3.946]]}}, "structure_relaxed_by_dft": {"cubic_cell_side_angstrom": 10.371, "positions_angstrom": {"N": [[6.455, 8.947, 2.829], [3.228, 4.255, 4.186], [8.297, 8.228, 8.758], [9.47, 3.039, 3.23], [6.108, 9.367, 0.026], [1.443, 2.025, 1.628]], "O": [[1.871, 8.755, 8.13], [7.861, 0.595, 9.056], [8.068, 8.187, 5.73], [1.187, 4.694, 2.459], [5.322, 4.351, 9.745], [6.629, 3.322, 7.677], [4.707, 2.452, 5.611], [4.562, 5.013, 7.417], [6.558, 6.638, 7.052], [5.523, 6.78, 0.598], [8.582, 8.913, 0.949], [6.475, 9.279, 7.525], [2.412, 0.689, 7.254], [3.751, 0.168, 2.277], [4.112, 8.756, 4.132], [9.237, 6.426, 0.325], [9.848, 3.88, 0.7], [9.544, 0.534, 4.259], [2.428, 6.727, 3.951], [2.03, 0.096, 10.195], [0.543, 5.06, 4.874], [0.5, 8.31, 10.216], [4.198, 2.495, 8.269], [10.225, 0.085, 7.751], [5.036, 6.224, 3.939], [2.545, 1.676, 4.161], [0.947, 9.431, 5.63], [4.006, 7.175, 6.151], [5.854, 3.601, 3.719], [10.058, 1.298, 10.069], [8.303, 6.038, 3.841], [8.542, 4.391, 6.208], [1.333, 10.019, 3.06], [2.335, 3.078, 6.49], [9.152, 2.444, 7.782], [5.446, 0.769, 3.958], [9.695, 8.418, 3.652], [3.301, 8.305, 0.095], [8.491, 4.692, 8.923], [7.299, 4.806, 0.949], [1.78, 2.476, 9.143], [7.505, 1.997, 4.654], [7.855, 0.781, 2.143], [4.754, 7.489, 8.637], [4.68, 4.71, 1.816]], "Si": [[9.338, 1.105, 8.64], [5.731, 5.173, 0.681], [4.952, 9.801, 3.229], [0.224, 9.683, 4.182], [5.186, 3.769, 8.258], [3.182, 2.83, 5.122], [5.899, 2.185, 4.525], [4.945, 6.583, 7.323], [2.329, 0.896, 2.736], [2.674, 2.186, 7.818], [8.195, 3.734, 7.651], [4.9, 8.04, 10.159], [1.264, 1.504, 10.361], [4.707, 4.705, 3.424], [7.463, 7.982, 7.225], [0.311, 3.371, 2.026], [7.113, 9.547, 9.009], [7.241, 9.67, 1.502], [8.721, 4.914, 0.146], [1.942, 8.904, 9.765], [8.57, 1.556, 3.459], [9.281, 7.948, 10.178], [1.267, 9.912, 7.15], [1.823, 5.21, 3.871], [3.878, 7.225, 4.543]], "Ti": [[9.198, 4.563, 4.536], [8.027, 7.827, 3.958]]}}, "run_times": ["a learned potential's quench at 7 K/ps in LAMMPS, 4 melts to a run, 4 runs (396 to 404 atoms): 4,221 to 6,425 s each on 4 vCPUs (AMD EPYC).", "a learned potential's quench of 6 small cells in LAMMPS (78 atoms): 295 s on 4 vCPUs (AMD EPYC).", "r²SCAN relaxation, 6 runs (78 atoms): 30 to 99 s each on 16 vCPUs (Intel Xeon).", "r²SCAN single point, 6 runs (78 atoms): 7 to 19 s each on 16 vCPUs (Intel Xeon).", "HSE06 single point, 6 runs (78 atoms): 17 to 36 s each on 16 vCPUs (Intel Xeon)."]}